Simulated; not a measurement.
{"material": "C2/c Nb₂O₅(111) on I-42d SiO₂(110)", "family": "junctions of semiconductors and insulators", "design": {"substrate": "SiO2 I-42d", "film": "Nb2O5", "fit": 1}, "method": "One abrupt interface between two stoichiometric slabs in vacuum, at 0 K, with the film strained to the substrate. Indices are on the axes of each space group's standard setting. Each crystal was relaxed beforehand in r²SCAN+rVV10 in VASP. The learned potential PET-MAD ranked its faces and endings, and with D3 chose the arrangement, and but for magnetic metals and some other magnets set the film's thinning and inner displacements and each slab's far face, which DFT holds as they are. r²SCAN+rVV10 in our DFT code (PAW, 480 eV, dipole correction) relaxed up to 6 Å on each side of the interface, and the same atoms of each slab alone, for up to three pairs of endings. The values are those of the pair with the highest work of separation less the cost of its two cuts, which is the potential's less what the bare slabs gain in DFT. That pair's bare substrate is then looked up in a table, made once beforehand, of the slabs that this library's calculations relaxed for the same cut of that face. The lowest in the same cell and on the same k-mesh is taken, unless one on another mesh, or in a smaller cell that tiles this one, is clearly lower. Any with more paired anions is passed over. The table's slab is run as it stands, in this cell and on this k-mesh, and here it's 0.98 J/m² lower than the search's own. So the work of separation, the substrate's bare levels and the dipole are that slab's. The bare film is the search's own, and may not be its lowest. The field that carries the joined cell's band edges to the interface is still fitted with the search's own slab. Band edges are those of the unstrained bulk crystals in HSE06, plus any spin–orbit shift, lined up by the atoms' potentials in each slab's middle, and followed to the interface along any field there. The spin–orbit shifts of Nb₂O₅ are from r²SCAN in VASP.", "check_against_measurements": {"summary": "The valence offsets were compared with published measurements on 103 pairs, whatever face was measured, and the conduction offsets on 40, many of them derived from measured gaps. They were 0.91 and 0.93 eV off (root mean square). Half of the valence offsets were within 0.38 eV, but 19 missed by over 1 eV, and the worst by 3.9 eV. Sorted afterwards, those with a face that is said to be made neutral by a partly filled plane, or with a warning of a field, did no better than predicting no change, and those with a gap of over 6 eV were about 1.2 eV off. The work and the dipole are unchecked. About a fifth of the library was added after this comparison: most of its magnets, ordered alloys and semimetals, every crystal of over 24 atoms, and those with Pr, Nd or a noble gas.", "properties": {"valence offset": {"bar": "missed, with a mean error in a change of 0.92 eV, against a bar of 0.35 and 1.76 for predicting no change", "least_change_taken_as_resolved": "0.95 eV"}, "conduction offset": {"bar": "missed, with a mean error in a change of 0.70 eV, against a bar of 0.35 and 1.42 for predicting no change", "least_change_taken_as_resolved": "0.95 eV"}}}, "known_limit": "Our DFT code often warns that a k-mesh, which is shifted off Γ, lacks the crystal's symmetry. For 107 bulk crystals with that warning, the HSE06 gaps were within 0.1 eV of VASP's. Its effect on the slabs is untested.", "warnings": ["Nothing tests how far the two crystals would react in time, or whether this interface could be grown. Other faces, endings or oxygen contents can give very different values."], "caution": "Some of these results are doubtful; see the notes after them.", "substrate": {"formula": "SiO2", "space_group": "I-42d", "lattice_lengths_A": [4.886, 4.886, 7.298], "face": "(110)", "cells_in_the_ending": 1, "outer_planes_before_relaxing": "O, Si at 0.5 Å, O at 1.0 Å, O at 1.7 Å", "on_the_relaxed_bare_face": "each element's outermost atom lies at a depth of 0.0 Å for O and 1.2 Å for Si", "hse06_gap_eV": 7.83, "r2scan_rvv10_gap_without_spin_orbit_coupling_eV": 6.53, "spin_orbit_coupling_included": false, "bare_ionisation_energy_eV": 9.66, "bare_electron_affinity_eV": 1.83}, "film": {"formula": "Nb2O5", "space_group": "C2/c", "lattice_lengths_A": [12.77, 4.868, 5.545], "face": "(111)", "cells_in_the_ending": 1, "outer_planes_before_relaxing": "O₂, O₂ at 0.7 Å, Nb₂ at 0.9 Å, O₂ at 1.3 Å", "on_the_relaxed_bare_face": "each element's outermost atom lies at a depth of 0.0 Å for O and 0.8 Å for Nb", "note": "The lattice lengths are the unstrained crystal's, and the bare levels the strained film's.", "hse06_gap_eV": 4.1, "r2scan_rvv10_gap_without_spin_orbit_coupling_eV": 3.09, "spin_orbit_coupling_included": true, "bare_ionisation_energy_eV": 8.34, "bare_electron_affinity_eV": 4.24}, "fit": "1 cell of Nb₂O₅(111) on 2 of SiO₂(110), with [1-10] along [1-10], in 50.4 Å² and 150 atoms; the film is strained by +3.0% and −2.7% in the plane and −0.7% along its normal", "values": {"valence_offset_eV": 0.99, "conduction_offset_eV": -2.74, "work_of_separation_J_per_m2": 0.87, "shortest_distance_across_A": 1.65, "interface_dipole_eV": -0.33, "alignment": "straddling (type I), with the lower conduction edge in Nb₂O₅ and the higher valence edge in Nb₂O₅"}, "standard_errors": {}, "definitions": {"valence_offset_eV": "The film's valence edge less the substrate's.", "conduction_offset_eV": "The film's conduction edge less the substrate's.", "work_of_separation_J_per_m2": "The energy to part the interface into two relaxed slabs, with the film still strained.", "shortest_distance_across_A": "The shortest distance between an atom of the substrate and one of the film.", "interface_dipole_eV": "How far joining raises the film's levels against the substrate's, from where a common vacuum level puts them."}, "search": ["the learned potential PET-MAD, with D3's dispersion, relaxed 32 placings, and has a work of separation of 1.80 J/m² for this one, against its own bare slabs", "SiO₂ ends, before relaxing and in one cell of its face, in O, Si at 0.5 Å, O at 1.0 Å, O at 1.7 Å", "Nb₂O₅ ends, before relaxing and in one cell of its face, in O₂, O₂ at 0.7 Å, Nb₂ at 0.9 Å, O₂ at 1.3 Å"], "other_endings": [], "bonding": "shortest distance across 1.65 Å (O–Si, the film's atom first); contacts within 1.17 times their covalent radii and 0.7 Å of both atoms' shortest: O–Si 2.0 per nm² at 1.65 Å, Nb–O 2.0 per nm² at 1.90 Å", "structure": {"cell_A": [[4.75, 5.017, 0.0], [-5.3, 5.017, 0.0], [0.0, 0.0, 51.84]], "symbols": "O Si O O Si O O Si O O Si O O Si O O Si O O Si O O Si O O Si O O Si O O Si O O Si O O Si O O Si O O Si O O Si O O Si O O Si O O Si O O Si O O Si O O Si O O O O O Nb Nb O O Nb Nb O O O O O O O O Nb Nb O O Nb Nb O O O O O O O O Nb Nb O O Nb Nb O O O O O O O O Nb Nb O O Nb Nb O O O O O O O O Nb Nb O O Nb Nb O O O O O O O O Nb Nb O O Nb Nb O O O O", "substrate_atoms": 66, "positions_from_the_learned_potential_A": [[0.73, 2.08, 6.63], [1.91, 2.48, 7.49], [2.5, 3.94, 7.77], [-2.57, 6.5, 8.45], [-2.77, 4.99, 8.98], [0.75, 4.74, 9.51], [3.26, 4.74, 10.2], [-5.29, 5.02, 10.73], [0.19, 1.53, 11.22], [0.05, 4.03, 11.97], [-0.14, 2.51, 12.46], [-1.92, 7.26, 12.95], [0.86, 2.24, 13.7], [2.38, 2.51, 14.19], [2.56, 4.03, 14.68], [-2.6, 6.54, 15.42], [-2.79, 5.02, 15.91], [0.73, 4.75, 16.41], [3.24, 4.75, 17.15], [-5.3, 5.02, 17.64], [0.19, 1.53, 18.13], [0.05, 4.03, 18.88], [-0.14, 2.51, 19.37], [-1.91, 7.33, 19.95], [0.83, 2.08, 20.57], [2.28, 2.48, 21.13], [2.1, 4.0, 21.62], [-2.66, 6.49, 22.34], [-2.6, 4.94, 22.81], [0.94, 5.16, 23.78], [3.51, 4.48, 23.66], [-0.41, 8.96, 24.26], [-4.81, 4.81, 25.55], [0.45, 7.1, 6.63], [1.63, 7.49, 7.49], [-2.53, 3.94, 7.77], [2.46, 6.5, 8.45], [2.25, 4.99, 8.98], [-4.27, 4.74, 9.51], [-1.76, 4.74, 10.2], [-0.26, 5.02, 10.73], [-0.09, 6.55, 11.22], [-0.22, 9.05, 11.97], [-0.41, 7.53, 12.46], [-1.65, 2.24, 12.95], [0.59, 7.26, 13.7], [-2.65, 2.51, 14.19], [-2.46, 4.03, 14.68], [2.43, 6.54, 15.42], [2.24, 5.02, 15.91], [-4.3, 4.75, 16.41], [-1.79, 4.75, 17.15], [-0.27, 5.02, 17.64], [-0.09, 6.54, 18.13], [-0.22, 9.05, 18.88], [-0.41, 7.53, 19.37], [-1.67, 2.22, 19.77], [0.63, 7.34, 20.61], [-2.57, 2.52, 21.07], [-2.11, 4.01, 21.57], [2.52, 6.52, 22.26], [2.26, 5.04, 22.86], [-4.01, 4.28, 23.18], [-1.62, 4.93, 24.12], [-0.28, 5.74, 24.64], [-0.43, 7.35, 24.48], [1.73, 6.49, 45.21], [-0.81, 4.67, 45.06], [2.07, 3.66, 44.63], [-0.25, 1.65, 44.42], [3.05, 5.29, 44.38], [0.65, 7.7, 44.17], [-0.53, 9.0, 44.74], [-2.87, 6.04, 43.8], [1.22, 2.34, 43.49], [-1.31, 4.82, 43.43], [-2.72, 3.44, 43.25], [-0.39, 6.67, 43.03], [2.58, 5.51, 42.7], [0.29, 4.01, 42.52], [2.66, 2.99, 41.89], [0.43, 1.47, 41.75], [-2.0, 5.38, 41.25], [0.22, 8.63, 41.02], [-1.13, 7.23, 40.97], [1.56, 4.58, 40.95], [0.52, 6.02, 40.64], [-1.77, 2.72, 40.47], [-2.9, 4.09, 40.12], [-0.22, 1.47, 40.07], [3.2, 5.11, 40.09], [0.69, 3.39, 39.73], [-1.75, 7.29, 39.3], [-3.93, 5.76, 39.17], [-1.56, 4.73, 38.57], [1.02, 8.21, 38.44], [-0.87, 2.08, 38.01], [1.37, 5.35, 37.72], [0.02, 3.97, 37.72], [-2.58, 6.41, 37.64], [1.61, 2.75, 37.26], [4.12, 4.46, 37.19], [3.0, 5.81, 36.82], [0.4, 8.25, 36.75], [-0.95, 6.88, 36.74], [-3.46, 5.13, 36.45], [-0.6, 4.01, 36.02], [1.98, 7.5, 35.89], [-0.4, 1.45, 35.28], [2.18, 4.93, 35.16], [-0.26, 8.83, 34.73], [-2.77, 7.08, 34.44], [-4.13, 5.71, 34.43], [-1.43, 3.13, 34.36], [-2.54, 4.49, 33.98], [-0.03, 6.2, 33.91], [-1.14, 7.55, 33.54], [1.56, 4.97, 33.46], [0.2, 3.6, 33.46], [2.45, 6.86, 33.17], [0.56, 0.73, 32.74], [3.14, 4.21, 32.61], [0.21, 8.21, 32.0], [-1.97, 6.67, 31.88], [0.89, 5.55, 31.44], [-1.62, 3.84, 31.15], [1.82, 7.48, 31.19], [4.47, 4.85, 31.05], [3.35, 6.24, 30.72], [1.09, 2.91, 30.6], [0.04, 4.32, 30.25], [-2.58, 6.69, 30.18], [-3.93, 5.3, 30.19], [-1.71, 8.56, 29.95], [1.22, 7.52, 29.43], [-1.01, 5.96, 29.31], [1.29, 4.93, 28.65], [-0.9, 3.44, 28.57], [1.94, 2.23, 28.18], [4.22, 5.45, 28.03], [2.84, 3.95, 27.77], [0.5, 6.66, 27.83], [-0.78, 7.85, 27.44], [-2.77, 5.0, 27.04], [0.81, 1.04, 26.96], [-1.46, 3.67, 26.91], [1.93, 7.28, 26.77], [-0.22, 5.34, 26.24], [2.41, 4.14, 26.13], [-0.04, 2.49, 26.1]], "relaxed_positions_A": [[0.73, 2.08, 6.63], [1.91, 2.48, 7.49], [2.5, 3.94, 7.77], [-2.57, 6.5, 8.45], [-2.77, 4.99, 8.98], [0.75, 4.74, 9.51], [3.26, 4.74, 10.2], [-5.29, 5.02, 10.73], [0.19, 1.53, 11.22], [0.05, 4.03, 11.97], [-0.14, 2.51, 12.46], [-1.92, 7.26, 12.95], [0.86, 2.24, 13.7], [2.38, 2.51, 14.19], [2.56, 4.03, 14.68], [-2.6, 6.54, 15.42], [-2.79, 5.02, 15.91], [0.73, 4.75, 16.41], [3.24, 4.75, 17.15], [-5.3, 5.02, 17.64], [0.19, 1.53, 18.13], [0.05, 4.03, 18.88], [-0.14, 2.51, 19.37], [-1.91, 7.32, 19.96], [0.82, 2.09, 20.58], [2.28, 2.48, 21.13], [2.11, 4.01, 21.62], [-2.67, 6.49, 22.35], [-2.59, 4.94, 22.8], [0.95, 5.16, 23.78], [3.51, 4.48, 23.67], [-0.41, 8.96, 24.26], [-4.83, 4.81, 25.57], [0.45, 7.1, 6.63], [1.63, 7.49, 7.49], [-2.53, 3.94, 7.77], [2.46, 6.5, 8.45], [2.25, 4.99, 8.98], [-4.27, 4.74, 9.51], [-1.76, 4.74, 10.2], [-0.26, 5.02, 10.73], [-0.09, 6.55, 11.22], [-0.22, 9.05, 11.97], [-0.41, 7.53, 12.46], [-1.65, 2.24, 12.95], [0.59, 7.26, 13.7], [-2.65, 2.51, 14.19], [-2.46, 4.03, 14.68], [2.43, 6.54, 15.42], [2.24, 5.02, 15.91], [-4.3, 4.75, 16.41], [-1.79, 4.75, 17.15], [-0.27, 5.02, 17.64], [-0.09, 6.54, 18.13], [-0.22, 9.05, 18.88], [-0.41, 7.53, 19.37], [-1.67, 2.22, 19.77], [0.63, 7.35, 20.61], [-2.57, 2.52, 21.06], [-2.12, 4.01, 21.56], [2.53, 6.53, 22.27], [2.27, 5.04, 22.85], [-4.0, 4.28, 23.2], [-1.6, 4.93, 24.11], [-0.28, 5.74, 24.64], [-0.43, 7.35, 24.5], [1.73, 6.49, 45.19], [-0.81, 4.67, 45.04], [2.06, 3.67, 44.61], [-0.25, 1.66, 44.41], [3.05, 5.29, 44.36], [0.65, 7.71, 44.16], [-0.54, 9.0, 44.72], [-2.87, 6.04, 43.78], [1.22, 2.34, 43.47], [-1.31, 4.83, 43.41], [-2.72, 3.45, 43.23], [-0.39, 6.67, 43.01], [2.58, 5.51, 42.68], [0.29, 4.01, 42.5], [2.66, 2.99, 41.87], [0.43, 1.48, 41.73], [-2.01, 5.38, 41.23], [0.22, 8.63, 41.0], [-1.14, 7.23, 40.95], [1.56, 4.59, 40.93], [0.51, 6.02, 40.62], [-1.78, 2.72, 40.46], [-2.9, 4.09, 40.1], [-0.22, 1.47, 40.05], [3.2, 5.11, 40.07], [0.68, 3.39, 39.71], [-1.75, 7.3, 39.28], [-3.93, 5.76, 39.15], [-1.56, 4.74, 38.55], [1.02, 8.21, 38.42], [-0.87, 2.08, 37.99], [1.37, 5.35, 37.7], [0.02, 3.98, 37.7], [-2.59, 6.42, 37.62], [1.6, 2.75, 37.24], [4.12, 4.46, 37.18], [3.0, 5.82, 36.8], [0.4, 8.26, 36.73], [-0.95, 6.88, 36.72], [-3.46, 5.13, 36.43], [-0.6, 4.02, 36.0], [1.98, 7.5, 35.87], [-0.4, 1.46, 35.27], [2.17, 4.93, 35.14], [-0.26, 8.84, 34.71], [-2.77, 7.09, 34.42], [-4.13, 5.71, 34.41], [-1.43, 3.14, 34.34], [-2.54, 4.49, 33.96], [-0.03, 6.2, 33.89], [-1.14, 7.56, 33.52], [1.56, 4.98, 33.44], [0.2, 3.6, 33.44], [2.45, 6.87, 33.15], [0.56, 0.74, 32.72], [3.13, 4.22, 32.59], [0.2, 8.21, 31.98], [-1.97, 6.67, 31.86], [0.89, 5.56, 31.43], [-1.63, 3.85, 31.15], [1.82, 7.49, 31.16], [4.46, 4.85, 31.03], [3.35, 6.25, 30.71], [1.09, 2.9, 30.59], [0.03, 4.31, 30.24], [-2.59, 6.68, 30.16], [-3.93, 5.28, 30.17], [-1.71, 8.56, 29.94], [1.22, 7.52, 29.41], [-1.01, 5.96, 29.29], [1.28, 4.93, 28.66], [-0.91, 3.45, 28.56], [1.95, 2.23, 28.18], [4.23, 5.46, 28.05], [2.84, 3.97, 27.78], [0.47, 6.64, 27.81], [-0.79, 7.86, 27.43], [-2.75, 5.01, 27.0], [0.81, 1.04, 26.96], [-1.48, 3.65, 26.9], [1.93, 7.26, 26.77], [-0.2, 5.34, 26.24], [2.4, 4.17, 26.14], [-0.03, 2.5, 26.1]], "largest_force_eV_per_A": 0.071}, "notes_on_the_results": {"warnings": ["The joined cell has rearranged, moving an atom of O in SiO₂ by 1.8 Å, and another search could end elsewhere.", "Alone, the slab of SiO₂ has rearranged, moving an atom of O by 2.7 Å. Its bare levels are that slab's, and the work is measured against it.", "The method joins the film to the table's slab again only where under 0.5 J/m² of work is left, so this joined cell is the search's own, and may not be the lowest. A lower one would have a higher work, and could have another line-up and dipole.", "The comparison with measurements had each search's own bare slabs and joined cell, so it doesn't test a work that is found this way."]}, "run_times": ["structure search with the learned potential PET-MAD and D3 (150 atoms): 747 s on 16 vCPUs (AMD EPYC).", "r²SCAN+rVV10 potentials and edges of a bulk crystal in our DFT code, 2 runs (6 to 14 atoms): 6 to 8 s each on 16 vCPUs (AMD EPYC, Intel Xeon).", "HSE06 band edges of a bulk crystal in our DFT code, 2 runs (6 to 14 atoms): 8 to 19 s each on 16 vCPUs (AMD EPYC, Intel Xeon).", "r²SCAN+rVV10 relaxation of a slab in our DFT code, 3 runs (66 to 150 atoms): 41 to 200 s each on 16 vCPUs (Intel Xeon).", "r²SCAN+rVV10 single point of a slab in our DFT code, 3 runs (66 to 150 atoms): 24 to 163 s each on 16 vCPUs (AMD EPYC, Intel Xeon).", "r²SCAN+rVV10 single point of the table's slab in our DFT code (66 atoms): 62 s on 16 vCPUs (Intel Xeon).", "HSE06 band edges of SiO₂, at listed points and over the zone, in our DFT code (6 atoms): 9 s on 16 vCPUs (AMD EPYC).", "HSE06 band edges of Nb₂O₅, at listed points and over the zone, in our DFT code (14 atoms): 18 s on 16 vCPUs (AMD EPYC)."]}